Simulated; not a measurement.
{"capacitor": "A film of wurtzite AlN (0001), 8 cation planes thick, at the polar bulk's lattice, between Au(111) electrodes", "model": "It's a periodic stack at 0 K, which starts as one domain with abrupt, coherent interfaces, though the search may move their outermost anions. One slab of the electrode joins the film's top to the next image's bottom, which shorts the capacitor. The cell's area is 8.3 Å², each plane has 1 of the film's cations, and the electrodes are strained onto it. Unless a change is named, the film starts stoichiometric, in whole bilayers. Polarisation is counted from the flat, layered form's, so it points to the metal-polar face.", "method": "Plane-wave PAW DFT in VASP 6.6.1 at 520 eV, with 16 irreducible k-points, Gaussian smearing of 0.15 eV and no spin. For each face the learned potential PET-MAD proposed structures, from a basin-hopping search of the registry and the outermost atoms' places, at one orientation of the electrode. Where it found several low ones, they were ranked by three DFT steps each, in a film of 6 cation planes whose middle was held as in the bulk. The whole stack's atoms and its third cell vector were then relaxed in r²SCAN+rVV10, with PET-MAD proposing the steps. Every other method is a single point on that structure. A barrier is the distance from the Fermi level to the film's band edge, extrapolated to its outermost cations along the straight line of the electrostatic potential at its middle's atoms, whose slope is the field. In a polar (001) fluorite that line is fitted with a tail from each face, which falls to 31% a plane, so its field is the one that the middle would have without the faces' distortions. r²SCAN+rVV10's edges are those of a crystal that repeats the film's middle, on a Γ-centred mesh and without spin–orbit coupling. Each other method's edges are those, moved by its difference from r²SCAN+rVV10 in the bulk. r²SCAN+rVV10, PBEsol, LDA and RPBE, whose gaps are too small, are each self-consistent in the whole stack, as is TASK, whose gap is wider. The values with HSE06's edges keep r²SCAN+rVV10's potential and Fermi level in the stack. Here HSE06 is also self-consistent in the whole stack, electrode included, on a coarser mesh of 6 irreducible k-points. Its difference from r²SCAN+rVV10 on that mesh is added to r²SCAN+rVV10's values on the usual one. A hybrid isn't reliable in metals, so neither HSE06 value is a reference for the other. As a second code, Quantum ESPRESSO 7.5 repeats PBEsol on the same structure and k-points, with PseudoDojo's norm-conserving pseudopotentials at 84 Ry.", "known_errors": "These ideal interfaces miss our marks against measured ones, which are rough, oxidised and full of defects. Our 52 barriers with HSE06's edges are a mean of 0.6 eV (28%) off, counting three that we couldn't calculate as wholly wrong, and their changes between electrodes 0.47 eV (94%), with 71% of signs right. In GaN the Fermi level always came out too near the valence band, by up to 1.2 eV. In our own tests, HSE06 in the whole stack differed from its edges alone by a mean of 0.15 eV, and by up to 0.7 (25%). An electrode twice as thick moved two stacks' barriers by up to 0.07 eV (3%), and Quantum ESPRESSO matched VASP's PBEsol barriers to a mean of 0.01 eV (under 1%). Faces of nearly the same energy can have very different barriers, and the search can miss a lower one. Between HfO₂, Hf₀.₅Zr₀.₅O₂ and ZrO₂ on one electrode, beyond the usual shift between those films, 30% of the barriers differed by over 0.25 eV (14% of their mean), and the worst by 2.5 eV, which can reverse the change on switching. So such a difference may come from the face that was found, and not from the film or electrode.", "numerical_checks": "The relaxation took 11 DFT points, and left a largest force of 0.026 eV/Å. A single point with spin ended with no moment over 0.05 µB. A finer k-mesh moves PBEsol's barriers by up to 0.078 eV (1.8% of its gap), and the voltage across the film from -1.045 to -1.066 V (by 2%).", "doubts": ["The electrode is strained by up to 6.6%.", "Some of these results are doubtful; see the notes after them."], "the_film's_bulk": {"lattice": "stress-free", "atoms_in_its_cell": 4, "that_cell's_r²SCAN+rVV10_edges_A": [3.101, 3.101, 4.968], "angles_deg": [90.0, 90.0, 120.0], "gaps_eV": {"r²SCAN+rVV10": 4.93, "PBEsol": 4.22, "LDA": 4.32, "RPBE": 4.34, "TASK": 6.01, "HSE06": 5.67}, "the_polar_phase's_r²SCAN+rVV10_polarisation_across_the_film_uC_per_cm2": 135.2, "its_PBEsol_optical_permittivity": 4.7}, "the_electrodes": {"crystal": "fcc Au", "face": "Au(111)", "r²SCAN+rVV10_bulk_a_b_c_A": [4.112, 4.112, 4.112], "principal_strains_to_fit_the_film_percent": [6.6, 6.6], "atomic_planes": 5, "atoms_in_its_first_plane": {"Au": 1}}, "outcome_polarised_upwards": "It stays polar, with 98% of the bulk's polarisation across its middle.", "barriers_at_the_bottom_and_top_eV": {"HSE06's edges on r²SCAN+rVV10's line-up": {"for_electrons": [4.19, 3.09], "for_holes": [1.45, 2.55]}, "r²SCAN+rVV10": {"for_electrons": [4.1, 2.99], "for_holes": [0.8, 1.9]}, "PBEsol": {"for_electrons": [3.54, 2.49], "for_holes": [0.66, 1.7]}, "LDA": {"for_electrons": [3.65, 2.59], "for_holes": [0.64, 1.7]}, "RPBE": {"for_electrons": [3.61, 2.55], "for_holes": [0.7, 1.76]}, "TASK": {"for_electrons": [5.05, 3.89], "for_holes": [0.93, 2.09]}, "HSE06 in the whole stack": {"for_electrons": [4.61, 3.18], "for_holes": [1.03, 2.46]}, "PBEsol in Quantum ESPRESSO": {"for_electrons": [3.52, 2.49], "for_holes": [0.66, 1.69]}}, "upward_field_in_the_film_MV_per_cm": {"r²SCAN+rVV10": -6.3, "PBEsol": -6.0, "LDA": -6.1, "RPBE": -6.1, "TASK": -6.7, "HSE06 in the whole stack": -8.2, "PBEsol in Quantum ESPRESSO": -5.9}, "barriers_on_the_coarser_mesh_eV": {"r²SCAN+rVV10": {"for_electrons": [4.38, 3.14], "for_holes": [0.52, 1.76]}, "HSE06": {"for_electrons": [4.89, 3.32], "for_holes": [0.75, 2.32]}}, "notes_on_the_results": {"doubts": ["The coarser k-mesh moves r²SCAN+rVV10's barriers by up to 0.28 eV (6% of its gap), so HSE06's difference from it there may not carry over to the usual one."]}, "run_times": ["search for an interface's structure with the learned potential PET-MAD, 2 runs (13 atoms): 67 to 74 s each on 32 vCPUs (AMD EPYC).", "first relaxation of a capacitor with the learned potential PET-MAD, 5 runs (17 to 21 atoms): 13 to 16 s each on 8 vCPUs (AMD EPYC, Intel Xeon).", "PBEsol single points of a capacitor, and of a crystal that repeats its film's middle, in Quantum ESPRESSO (21 atoms): 111 s on 32 vCPUs (Intel Xeon)."]}